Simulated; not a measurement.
{"series": "Adsorption of the hydrides of C, N, O and F on fluorinated MgO(111), with 13.1 bridging F per nm²", "what_changes": "the element", "about": "These values are gathered from the members' own records, and the series may have further members that aren't given here. A pair of members is compared in the methods that have both. The methods disagree on it if two put it in opposite orders, each by more than any stated margin, and it's otherwise too close to tell if one is within that margin. Signs are counted likewise. A percentage is null where the mean size is within the margin. Agreement between methods doesn't show that they're right.", "quantities": [{"quantity": "adsorption energy, in eV", "methods_and_checks": ["Plane-wave PAW DFT, with one adsorbate in a periodic slab's cell. A learned potential proposed the poses, r²SCAN+rVV10 relaxed the best, and the other functionals took its lowest structure, which they relaxed again on metals and left as it was elsewhere, so another form may be lower in them. Each value is for the lowest structure found in which the adsorbate stays whole, counted from the clean slab and the free adsorbate, and is negative for binding. A member that reacted in every start, or in effect in its lowest structure, is missing. Reactions weren't searched for and no barrier was calculated, so a member with no remark on a lower product may be only metastable too. Members can also differ in their cell, as each one's coverage shows, and unlike surfaces in their slab's thickness and in how fully they're ended."], "members": [{"member": "CH4", "note": "1.1 per nm²; no bond to the surface; its class is unchecked against measurements", "r²SCAN+rVV10": -0.1, "rev-vdW-DF2": -0.09, "RPBE-D3": -0.14, "HSE06-D3": -0.15, "ωB97M-V": -0.11}, {"member": "NH3", "note": "1.1 per nm²; no bond to the surface; its class is unchecked against measurements", "r²SCAN+rVV10": -0.15, "rev-vdW-DF2": -0.1, "RPBE-D3": -0.12, "HSE06-D3": -0.16, "ωB97M-V": -0.15}, {"member": "H2O", "note": "1.1 per nm²; no bond to the surface; its class is unchecked against measurements", "r²SCAN+rVV10": -0.14, "rev-vdW-DF2": -0.09, "RPBE-D3": -0.12, "HSE06-D3": -0.14, "ωB97M-V": -0.12}, {"member": "HF", "note": "1.1 per nm²; hydrogen-bonded; its class is unchecked against measurements", "r²SCAN+rVV10": -0.16, "rev-vdW-DF2": -0.12, "RPBE-D3": -0.15, "HSE06-D3": -0.16, "ωB97M-V": -0.13}], "agreement": {"margin": 0.05, "all methods": {"on_each_member's_sign": {"agree": 4, "disagree": 0}, "on_each_pair's_order": {"agree": 0, "disagree": 0, "too_close_to_tell": 6}}, "rev-vdW-DF2 against r²SCAN+rVV10": {"on_each_member's_sign": {"agree": 4, "disagree": 0}, "on_each_pair's_order": {"agree": 0, "disagree": 0, "too_close_to_tell": 6}, "mean_difference": 0.0375, "mean_absolute_difference_as_percent_of_the_mean_size": 27.3, "mean_absolute_difference_in_changes_between_members_as_percent_of_their_mean_size": null}, "RPBE-D3 against r²SCAN+rVV10": {"on_each_member's_sign": {"agree": 4, "disagree": 0}, "on_each_pair's_order": {"agree": 0, "disagree": 0, "too_close_to_tell": 6}, "mean_difference": 0.005, "mean_absolute_difference_as_percent_of_the_mean_size": 18.2, "mean_absolute_difference_in_changes_between_members_as_percent_of_their_mean_size": null}, "HSE06-D3 against r²SCAN+rVV10": {"on_each_member's_sign": {"agree": 4, "disagree": 0}, "on_each_pair's_order": {"agree": 0, "disagree": 0, "too_close_to_tell": 6}, "mean_difference": -0.015, "mean_absolute_difference_as_percent_of_the_mean_size": 10.9, "mean_absolute_difference_in_changes_between_members_as_percent_of_their_mean_size": null}, "ωB97M-V against r²SCAN+rVV10": {"on_each_member's_sign": {"agree": 4, "disagree": 0}, "on_each_pair's_order": {"agree": 0, "disagree": 0, "too_close_to_tell": 6}, "mean_difference": 0.01, "mean_absolute_difference_as_percent_of_the_mean_size": 10.9, "mean_absolute_difference_in_changes_between_members_as_percent_of_their_mean_size": null}}}]}